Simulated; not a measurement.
{"title": "He dissolved in Al₃Sc, between its sites and at its vacancies", "series": ["He in intermetallic compounds, at vacancies", "He in intermetallic compounds, between the sites", "Light impurities in Al₃Sc, at Al vacancies", "Light impurities in Al₃Sc, at Sc vacancies", "Light impurities in Al₃Sc, between the sites"], "method": "Plane-wave PAW DFT in VASP 6.6.1, in a neutral periodic cell of the ideal crystal, of fixed size, with no spin–orbit coupling. The supercells have no spin, though PBEsol tested the guest's main structures for a moment. The learned potentials PET-MAD-S 1.6 and PET-OMAD-S 1.0 proposed structures and shaped the optimiser's steps, and give none of the values. r²SCAN relaxed them with quicker settings: a coarse 2×2×2 k-mesh, a smearing of 0.2 eV, a cutoff of 400 eV, and softer PAW datasets, some with fewer semicore shells. Those also gave the guest's force constants, by central differences with the host held still. Its final energies are single points at 500 eV, with the recommended or harder datasets, on a 5×5×5 mesh in the coarse mesh's density (Harris's energy), extrapolated from a smearing of 0.1 eV to none. For those each structure was given any symmetry that it had within 0.1 Å, and stretched to those datasets' lattice, which was relaxed at 800 eV. r²SCAN+rVV10, PBEsol and RPBE gave single points at those structures on the coarse mesh, stretched to each one's own lattice (for r²SCAN+rVV10 only to first order, by the pressure), and take r²SCAN's correction for the mesh and its force constants. Each relaxed its own gases and elements.", "search": "Each potential relaxed the guest from starts all over the crystal and within 2.8 Å of each vacancy, and shook the lowest forms. Forms with a neighbour of another element in the vacancy, and the guest at that neighbour's site, were also sought. r²SCAN screened the unlike low ones by single points, and relaxed the likeliest. A lower form can be missed, and the guest meets no other defect or guest. Twenty random cases were searched again, harder and from another seed but with the same potentials. They gave no lower interstitial, and one trap that was 0.04 eV lower. ", "definitions": "A solution energy is that of putting one guest atom in the crystal, in the lowest form found, and is positive where that costs energy. It's static unless it has the zero-point energies, of the guest and the gas alone. At a vacancy the guest may take the empty site or lie beside it, and the removed atom joins its own pure element (face-centred cubic Al; hexagonal close-packed Sc), so those energies are lower in a crystal that is poor in that element, and the sites are not for one equilibrium. A binding energy is that gained when an interstitial guest meets a vacancy that is already there. A solubility is the guests per host atom in equilibrium with 1 bar of each named gas, for an ideal gas and guests that don't meet. Above about −2 it only says how far the guest's activity must fall for the solution to be dilute, and any compound that the guest forms with the host would cap it. Values at a temperature count the guest's own harmonic vibrations and its equivalent places, but not the host's vibrations, expansion, melting or changes of phase, which can be worth a decade or two. A relaxation volume is the defect's swelling of the crystal at a fixed shape: the rise in the cell's pressure times its volume, over the bulk modulus for an even scaling of the perfect crystal. A free crystal's can differ much where the crystal is anisotropic or its atoms shift under pressure, and a small one even in sign. The strain energy is roughly what the even swelling would release, and hasn't been taken off.", "known_errors": "We found no sound measurement for this sort of guest and host, so these values are unchecked. In tests, a still finer mesh moved solution and binding energies by up to 0.07 eV (6%) in eight cases, harder datasets at 600 eV by up to 0.04 eV (1%) in six, and a self-consistent density moved five solution energies by up to 0.03 eV (1%). Seventeen metals' vacancies were within 3% of a second program's. The fine mesh's own correction can be 0.6 eV (20 to 60%), so the other methods, which borrow it, aren't wholly independent. The cell's size wasn't tested. Relaxation volumes come from the coarse mesh, and were up to 12% off for five interstitials, and probably about 20% for copper's vacancy, though one doubtful test gave 50%.", "host": {"name": "Al₃Sc", "structure": "Cu₃Au type", "space_group": "Pm-3m (221)", "r²SCAN lattice constants, Å": [4.087, 4.087, 4.087], "r²SCAN bulk modulus, under a uniform stretch with no relaxation, GPa": 92, "supercell": "108 sites, about 12 Å or more from their images", "formation energy, eV per atom": {"r²SCAN": -0.49, "r²SCAN+rVV10": -0.49, "PBEsol": -0.47, "RPBE": -0.44}, "r²SCAN mean Bader charges, e": {"Al": -0.42, "Sc": 1.25}}, "forms": {"as an interstitial": {"solution energy, eV": {"from He gas": {"static": {"r²SCAN": 3.04, "r²SCAN+rVV10": 3.02, "PBEsol": 2.78, "RPBE": 2.96}, "with zero-point energies": {"r²SCAN": 3.14, "r²SCAN+rVV10": 3.12, "PBEsol": 2.88, "RPBE": 3.06}}}, "agreement": "r²SCAN, r²SCAN+rVV10, PBEsol and RPBE put the static solution energy from He gas from 2.78 to 3.04 eV, a spread of 9% of r²SCAN's value.", "log₁₀ of the solubility in this form": {"under He": {"100 °C": {"r²SCAN": -48.6, "r²SCAN+rVV10": -48.4, "PBEsol": -45.1, "RPBE": -47.5}, "400 °C": {"r²SCAN": -30.0, "r²SCAN+rVV10": -29.9, "PBEsol": -28.1, "RPBE": -29.4}, "800 °C": {"r²SCAN": -21.4, "r²SCAN+rVV10": -21.3, "PBEsol": -20.2, "RPBE": -21.0}}}, "r²SCAN's lowest form": {"form": "The guest lies 2.04 Å from the nearest site, which is one of Al.", "guest's nearest atoms' distances, Å": {"Al": [2.21, 2.21, 2.21, 2.21, 2.21, 2.21]}, "guest's Bader charge, e": -0.25, "guest's Bader volume, Å³": 5.0, "quanta of the guest's vibrations, meV": [67, 67, 67], "relaxation volume, Å³": 9.8, "strain energy of the fixed cell, eV": 0.01, "atoms around the guest (x y z from it, Å)": "Al 0.00 0.00 -2.21; Al 0.00 -2.21 0.00; Al -2.21 0.00 0.00; Al 2.21 0.00 0.00; Al 0.00 2.21 0.00; Al 0.00 0.00 2.21; Sc -2.04 -2.04 -2.04; Sc 2.04 -2.04 -2.04"}}, "at the Al vacancy": {"lone vacancy's formation energy, eV": {"r²SCAN": 1.53, "r²SCAN+rVV10": 1.59, "PBEsol": 1.6, "RPBE": 1.36}, "solution energy, with the making of the vacancy, eV": {"from He gas": {"static": {"r²SCAN": 2.87, "r²SCAN+rVV10": 2.91, "PBEsol": 2.83, "RPBE": 2.7}, "with zero-point energies": {"r²SCAN": 2.93, "r²SCAN+rVV10": 2.97, "PBEsol": 2.9, "RPBE": 2.76}}}, "binding energy, eV": {"static": {"r²SCAN": 1.7, "r²SCAN+rVV10": 1.71, "PBEsol": 1.54, "RPBE": 1.62}, "with zero-point energies": {"r²SCAN": 1.74, "r²SCAN+rVV10": 1.75, "PBEsol": 1.58, "RPBE": 1.66}}, "agreement": "r²SCAN, r²SCAN+rVV10, PBEsol and RPBE put the static binding energy from 1.54 to 1.71 eV, a spread of 10% of r²SCAN's value.", "log₁₀ of the vacancies per host atom that would trap half of the guests": {"100 °C": {"r²SCAN": -24.4, "r²SCAN+rVV10": -24.4, "PBEsol": -22.2, "RPBE": -23.3}, "400 °C": {"r²SCAN": -14.0, "r²SCAN+rVV10": -14.1, "PBEsol": -12.8, "RPBE": -13.4}, "800 °C": {"r²SCAN": -9.2, "r²SCAN+rVV10": -9.3, "PBEsol": -8.5, "RPBE": -8.8}}, "in r²SCAN": {"form": "The guest is on a site of Al, 0.0 Å from its centre.", "guest's nearest atoms' distances, Å": {"Al": [2.89, 2.89, 2.89, 2.89, 2.89, 2.89, 2.89, 2.89], "Sc": [2.92, 2.92, 2.92, 2.92]}, "guest's Bader charge, e": -0.12, "guest's Bader volume, Å³": 6.6, "quanta of the guest's vibrations, meV": [39, 39, 50], "relaxation volume, Å³": 4.5, "strain energy of the fixed cell, eV": 0.0, "atoms around the guest (x y z from it, Å)": "Al 0.00 -2.04 2.04; Al -2.04 0.00 2.04; Al 2.04 0.00 2.04; Al 0.00 2.04 2.04; Al 0.00 -2.04 -2.04; Al -2.04 0.00 -2.04; Al 2.04 0.00 -2.04; Al 0.00 2.04 -2.04; Sc -2.07 -2.07 0.00; Sc 2.07 -2.07 0.00; Sc -2.07 2.07 0.00; Sc 2.07 2.07 0.00"}}, "at the Sc vacancy": {"lone vacancy's formation energy, eV": {"r²SCAN": 2.48, "r²SCAN+rVV10": 2.55, "PBEsol": 2.49, "RPBE": 2.18}, "solution energy, with the making of the vacancy, eV": {"from He gas": {"static": {"r²SCAN": 3.26, "r²SCAN+rVV10": 3.29, "PBEsol": 3.15, "RPBE": 3.02}, "with zero-point energies": {"r²SCAN": 3.33, "r²SCAN+rVV10": 3.36, "PBEsol": 3.22, "RPBE": 3.09}}}, "binding energy, eV": {"static": {"r²SCAN": 2.27, "r²SCAN+rVV10": 2.28, "PBEsol": 2.12, "RPBE": 2.11}, "with zero-point energies": {"r²SCAN": 2.29, "r²SCAN+rVV10": 2.31, "PBEsol": 2.15, "RPBE": 2.14}}, "agreement": "r²SCAN, r²SCAN+rVV10, PBEsol and RPBE put the static binding energy from 2.11 to 2.28 eV, a spread of 7% of r²SCAN's value.", "log₁₀ of the vacancies per host atom that would trap half of the guests": {"100 °C": {"r²SCAN": -31.8, "r²SCAN+rVV10": -32.0, "PBEsol": -29.8, "RPBE": -29.7}, "400 °C": {"r²SCAN": -18.0, "r²SCAN+rVV10": -18.2, "PBEsol": -17.0, "RPBE": -16.9}, "800 °C": {"r²SCAN": -11.7, "r²SCAN+rVV10": -11.8, "PBEsol": -11.0, "RPBE": -11.0}}, "in r²SCAN": {"form": "The guest is on a site of Sc, 0.0 Å from its centre.", "guest's nearest atoms' distances, Å": {"Al": [2.84, 2.84, 2.84, 2.84, 2.84, 2.84, 2.84, 2.84, 2.84, 2.84, 2.84, 2.84]}, "guest's Bader charge, e": -0.09, "guest's Bader volume, Å³": 6.4, "quanta of the guest's vibrations, meV": [48, 48, 48], "relaxation volume, Å³": -2.9, "strain energy of the fixed cell, eV": 0.0, "atoms around the guest (x y z from it, Å)": "Al 2.01 2.01 0.00; Al -2.01 2.01 0.00; Al 2.01 -2.01 0.00; Al -2.01 -2.01 0.00; Al 2.01 0.00 2.01; Al -2.01 0.00 2.01; Al 0.00 2.01 2.01; Al 0.00 -2.01 2.01; Al 2.01 0.00 -2.01; Al -2.01 0.00 -2.01; Al 0.00 2.01 -2.01; Al 0.00 -2.01 -2.01"}}}, "run_times": ["a perfect crystal, relaxed in r²SCAN in VASP, 4 runs (1 to 4 atoms): 45 to 265 s each on 32 vCPUs (AMD EPYC).", "a perfect crystal, relaxed in PBEsol in VASP, 3 runs (1 to 4 atoms): 27 to 106 s each on 32 vCPUs (AMD EPYC).", "a perfect crystal, relaxed in RPBE in VASP, 3 runs (1 to 4 atoms): 27 to 97 s each on 32 vCPUs (AMD EPYC).", "a perfect crystal, relaxed in r²SCAN+rVV10 in VASP, 3 runs (1 to 4 atoms): 52 to 306 s each on 32 vCPUs (AMD EPYC).", "a reference gas, relaxed in r²SCAN in VASP, with its vibrations (1 atoms): 48 s on 16 vCPUs (AMD EPYC).", "a reference gas, relaxed in PBEsol in VASP, with its vibrations (1 atoms): 33 s on 16 vCPUs (AMD EPYC).", "a reference gas, relaxed in RPBE in VASP, with its vibrations (1 atoms): 43 s on 16 vCPUs (AMD EPYC).", "a reference gas, relaxed in r²SCAN+rVV10 in VASP, with its vibrations (1 atoms): 65 s on 16 vCPUs (AMD EPYC).", "single points in r²SCAN and r²SCAN+rVV10 in VASP, with Bader charges by critic2, and r²SCAN's levels on the fine mesh, 8 runs (107 to 109 atoms): 1,594 to 3,555 s each on 32 vCPUs (AMD EPYC, Intel Xeon).", "a PBEsol single point in VASP, on the coarse mesh, 8 runs (107 to 109 atoms): 322 to 503 s each on 16 vCPUs (AMD EPYC, Intel Xeon).", "a RPBE single point in VASP, on the coarse mesh, 8 runs (107 to 109 atoms): 370 to 884 s each on 16 vCPUs (AMD EPYC, Intel Xeon).", "a search for forms and paths with the learned potential PET-MAD-S 1.6, which only proposes structures (109 atoms): 980 s on 8 vCPUs (AMD EPYC).", "a search for forms and paths with the learned potential PET-OMAD-S 1.0, which only proposes structures (109 atoms): 384 s on 8 vCPUs (Intel Xeon).", "the choice of the next runs, with any further paths from the learned potential PET-MAD-S 1.6, 12 runs: 2 to 153 s each on 4 vCPUs (AMD EPYC, Intel Xeon).", "a r²SCAN single point in VASP, to screen a proposed structure, 22 runs (107 to 109 atoms): 416 to 1,937 s each on 16 vCPUs (AMD EPYC, Intel Xeon).", "a r²SCAN relaxation in VASP, with the guest's force constants, 3 runs (108 to 109 atoms): 858 to 1,097 s each on 32 vCPUs (AMD EPYC).", "a r²SCAN search for a saddle in VASP, with the guest's force constants and a descent to its ends, 7 runs (109 atoms): 1,299 to 4,165 s each on 32 vCPUs (AMD EPYC, Intel Xeon).", "PBEsol single points in VASP, with and without spin, 4 runs (108 to 109 atoms): 734 to 1,034 s each on 16 vCPUs (AMD EPYC, Intel Xeon).", "a search for single sites' forms with the learned potential PET-MAD-S 1.6, which only proposes structures, 2 runs (107 atoms): 406 to 412 s each on 4 vCPUs (AMD EPYC).", "a search for single sites' forms with the learned potential PET-OMat-S 1.0, which only proposes structures, 2 runs (107 atoms): 220 to 235 s each on 4 vCPUs (AMD EPYC).", "a r²SCAN relaxation in VASP, 2 runs (107 atoms): 782 to 857 s each on 32 vCPUs (AMD EPYC).", "a search for the guest's forms at a vacancy with the learned potential PET-MAD-S 1.6, which only proposes structures, 4 runs (108 atoms): 155 to 249 s each on 8 vCPUs (AMD EPYC).", "a search for the guest's forms at a vacancy with the learned potential PET-OMAD-S 1.0, which only proposes structures, 2 runs (108 atoms): 71 to 115 s each on 8 vCPUs (AMD EPYC, Intel Xeon)."]}